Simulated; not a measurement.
{"material": "amorphous La₄₅Si₃₅Sc₂₀ oxide", "family": "silicate, aluminate and oxynitride glasses", "design": {"Al": 0, "Mg": 0, "Sr": 0, "La": 45, "Y": 0, "Sc": 20, "Ta": 0, "Ti": 0, "nitrogen": 0}, "nominal_atomic_percent": {"La": 16.82, "Si": 13.08, "Sc": 7.48, "O": 62.62}, "method": "One small cell of this glass, which a learned potential quenched from the melt. r²SCAN in the DFT code relaxed the atoms without spin, in a cell whose volume the potential had set, and HSE06 was run on the result. A gap lies between a cell's highest filled and lowest empty levels at Γ, so tail and defect states count. The formation energy is from the elements' crystals and O₂ and N₂ molecules, with no correction. The quench is many orders of magnitude faster than any real melt's, and the glass has no hydrogen or pores, so a deposited film may be denser or lighter. This composition may crystallise or unmix when it is really melted.", "check_against_measurements": "None of these values has been checked against measurements.", "atoms_in_the_cell": {"La": 14, "O": 52, "Sc": 6, "Si": 11}, "shows_crystalline_order": false, "formation_energy_ev_per_atom": -3.473, "r2scan_gap_ev": 4.394, "hse06_gap_ev": 5.508, "relaxation": {"converged": true, "steps": 14, "energy_change_ev": -0.203, "largest_force_left_ev_per_angstrom": 0.035}, "structure_from_the_learned_potential": {"cubic_cell_side_angstrom": 10.606, "positions_angstrom": {"La": [[1.946, 1.715, 6.757], [9.078, 9.393, 9.548], [6.731, 5.248, 1.306], [7.847, 5.709, 8.506], [0.479, 3.318, 2.119], [7.533, 8.959, 6.279], [10.433, 7.01, 3.387], [6.184, 2.009, 8.828], [5.091, 3.71, 5.325], [3.096, 6.896, 1.901], [3.612, 7.789, 5.657], [3.444, 0.737, 2.858], [7.054, 1.416, 3.034], [9.064, 4.059, 5.499]], "O": [[4.192, 7.441, 8.176], [10.591, 0.838, 8.339], [4.592, 3.143, 10.068], [5.901, 6.007, 9.716], [9.626, 9.327, 2.631], [2.914, 0.443, 0.566], [1.817, 2.88, 9.003], [6.7, 8.043, 3.904], [1.459, 8.661, 2.221], [2.372, 10.121, 8.872], [3.439, 8.451, 10.548], [1.547, 7.904, 6.972], [5.047, 2.502, 2.054], [2.144, 6.496, 4.046], [5.654, 5.635, 3.862], [5.069, 10.233, 9.627], [5.753, 10.172, 2.351], [0.551, 5.736, 1.306], [2.703, 3.08, 5.001], [10.48, 6.248, 5.754], [8.822, 6.459, 0.064], [8.242, 0.173, 7.625], [2.398, 5.503, 8.949], [8.538, 2.974, 1.843], [0.9, 4.111, 7.026], [3.015, 10.559, 5.396], [10.528, 5.012, 9.348], [8.237, 5.951, 3.325], [3.625, 5.467, 6.323], [10.184, 1.414, 5.883], [10.256, 2.443, 0.049], [5.306, 9.581, 6.14], [10.236, 8.776, 5.325], [7.231, 3.21, 4.571], [5.137, 1.213, 4.558], [0.164, 10.302, 0.417], [9.504, 7.887, 7.656], [7.43, 6.368, 5.84], [4.308, 4.945, 1.328], [0.778, 0.596, 2.891], [4.497, 1.475, 7.044], [5.789, 7.629, 1.399], [0.21, 4.349, 4.05], [2.585, 2.875, 1.424], [0.526, 7.567, 9.953], [8.653, 2.773, 7.538], [7.896, 1.137, 10.478], [7.754, 3.74, 10.12], [7.194, 8.253, 8.761], [5.892, 4.18, 7.576], [8.066, 0.054, 4.646], [4.16, 8.457, 3.349]], "Sc": [[1.811, 4.896, 5.317], [4.402, 5.373, 8.344], [9.948, 10.517, 4.395], [1.188, 1.169, 9.984], [2.248, 7.809, 8.883], [5.492, 8.055, 9.749]], "Si": [[6.991, 6.426, 4.268], [9.371, 1.33, 7.351], [3.521, 10.057, 10.051], [0.004, 7.68, 6.502], [4.556, 0.373, 5.832], [1.265, 4.363, 8.604], [5.663, 8.617, 2.708], [4.097, 3.353, 0.999], [8.634, 2.545, 0.242], [10.428, 6.215, 10.513], [0.411, 9.857, 1.943]]}}, "structure_relaxed_by_dft": {"cubic_cell_side_angstrom": 10.606, "positions_angstrom": {"La": [[1.952, 1.633, 6.83], [9.08, 9.462, 9.57], [6.716, 5.199, 1.333], [7.86, 5.765, 8.531], [0.503, 3.267, 2.207], [7.529, 9.009, 6.268], [10.392, 6.994, 3.418], [6.245, 2.005, 8.823], [5.032, 3.657, 5.328], [3.054, 6.958, 1.866], [3.714, 7.578, 5.615], [3.439, 0.68, 2.842], [7.048, 1.398, 3.001], [8.961, 4.101, 5.547]], "O": [[4.251, 7.281, 8.142], [10.531, 0.833, 8.442], [4.572, 3.332, 9.962], [5.951, 5.993, 9.742], [9.648, 9.332, 2.656], [2.967, 0.39, 0.569], [1.825, 2.884, 9.026], [6.696, 8.108, 3.88], [1.483, 8.712, 2.266], [2.458, 10.513, 8.773], [3.392, 8.498, 10.338], [1.594, 7.873, 6.972], [5.132, 2.557, 1.902], [2.155, 6.435, 4.036], [5.507, 5.774, 4.04], [5.105, 10.244, 9.558], [5.773, 10.159, 2.253], [0.499, 5.681, 1.365], [2.631, 3.04, 4.902], [10.448, 6.281, 5.781], [8.851, 6.507, 0.066], [8.208, 0.2, 7.641], [2.398, 5.464, 8.952], [8.546, 2.961, 1.869], [0.887, 4.078, 7.046], [3.0, 10.596, 5.375], [10.518, 4.999, 9.363], [8.111, 5.95, 3.33], [3.573, 5.308, 6.357], [10.201, 1.371, 5.956], [10.285, 2.492, 0.097], [5.276, 9.567, 6.16], [10.239, 8.788, 5.356], [7.207, 3.225, 4.546], [5.129, 1.158, 4.494], [0.19, 10.294, 0.418], [9.556, 7.929, 7.707], [7.409, 6.479, 5.859], [4.256, 4.973, 1.349], [0.755, 0.646, 2.871], [4.55, 1.516, 6.964], [5.728, 7.609, 1.377], [0.089, 4.36, 4.094], [2.598, 2.85, 1.335], [0.645, 7.486, 10.03], [8.63, 2.767, 7.569], [7.951, 1.149, 10.477], [7.758, 3.74, 10.147], [7.19, 8.239, 8.733], [5.975, 4.184, 7.565], [8.109, 0.071, 4.641], [4.152, 8.486, 3.322]], "Sc": [[1.776, 4.813, 5.327], [4.468, 5.174, 8.456], [9.977, 10.528, 4.432], [1.234, 1.219, 10.055], [2.294, 7.553, 8.842], [5.473, 8.042, 9.666]], "Si": [[6.92, 6.494, 4.299], [9.367, 1.339, 7.405], [3.54, 10.127, 9.938], [0.03, 7.702, 6.533], [4.546, 0.357, 5.801], [1.242, 4.339, 8.616], [5.65, 8.624, 2.667], [4.091, 3.392, 0.932], [8.666, 2.561, 0.269], [10.443, 6.184, 10.553], [0.41, 9.876, 1.956]]}}, "run_times": ["a learned potential's quench at 7 K/ps in LAMMPS, 4 melts to a run, 4 runs (396 to 404 atoms): 3,531 to 3,586 s each on 4 vCPUs (AMD EPYC).", "a learned potential's quench of 6 small cells in LAMMPS (83 atoms): 245 s on 4 vCPUs (AMD EPYC).", "r²SCAN relaxation, 6 runs (80 to 83 atoms): 42 to 220 s each on 16 vCPUs (AMD EPYC, Intel Xeon).", "r²SCAN single point, 6 runs (80 to 83 atoms): 8 to 19 s each on 16 vCPUs (AMD EPYC, Intel Xeon).", "HSE06 single point, 6 runs (80 to 83 atoms): 63 to 253 s each on 16 vCPUs (AMD EPYC, Intel Xeon)."]}